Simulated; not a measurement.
{"material": "Im-3m Mo(110) on Fddd RuAl₂(001)", "family": "metals on semiconductors and insulators", "design": {"substrate": "RuAl2", "film": "Mo", "fit": 1}, "method": "One abrupt interface between two stoichiometric slabs in vacuum, at 0 K, with the film strained to the substrate. Indices are on the axes of each space group's standard setting. Each crystal was relaxed beforehand in r²SCAN+rVV10 in VASP. The learned potential PET-MAD ranked its faces and endings, and with D3 chose the arrangement, and but for magnetic metals and some other magnets set the film's thinning and inner displacements and each slab's far face, which DFT holds as they are. r²SCAN+rVV10 in our DFT code (PAW, 480 eV, dipole correction) relaxed up to 6 Å on each side of the interface, and the same atoms of each slab alone, for up to three pairs of endings. The values are those of the pair with the highest work of separation less the cost of its two cuts, which is the potential's less what the bare slabs gain in DFT. Band edges are those of the unstrained bulk crystals in HSE06, plus any spin–orbit shift from r²SCAN in VASP, lined up by the atoms' potentials in each slab's middle, and followed to the interface along any field there.", "check_against_measurements": {"summary": "The barriers were compared with published measurements on 249 pairs, whatever face was measured and with a pair's two barriers related by its measured gap, and were 0.45 eV off for electrons and 0.53 for holes (root mean square), with the largest misses on wide gaps. Their differences between two substrates under one metal beat predicting none, though for electrons only narrowly without the gaps of over 5 eV, but those between two metals on one substrate didn't: they were 0.44 eV off against 0.38, though 70% of those measured at 0.2 eV or more had the right sign. The works were compared with those of 62 pairs, mostly from liquid drops on ceramics or glass and then raised by 28% (the median by which the solid metals' calculated surface energies exceed their liquids' measured surface tensions), and were 0.76 J/m² too high on average, most of all on nitrides, SiC and diamond, and their differences were worse than predicting none (1.04 against 0.54 J/m²). The dipole is unchecked. Where two metals' barriers were calculated to differ by 0.65 eV or more, the measured difference was typically a third of that, so a ranking of metals is the calculation's, and may not hold in real contacts. The 25 electron barriers that were calculated at 0.6 eV or less, with 1.5 eV or more for holes, were 0.5 eV too low on average. About a fifth of the library was added after this comparison: most of its magnets, ordered alloys and semimetals, every crystal of over 24 atoms, and those with Pr, Nd or a noble gas. Eleven electron barriers with those metals, seven of them Cr's, were then 0.77 eV off, or 0.43 without Cr on BN, which was 2.2 eV too low. Three more were stopped unfinished.", "properties": {"electron barrier": {"bar": "missed, with an error in a change of substrate of 0.63 eV, against a bar of 0.40 and 1.31 for predicting no change", "least_change_taken_as_resolved": "0.65 eV"}, "hole barrier": {"bar": "missed, with an error in a change of substrate of 0.80 eV, against a bar of 0.40 and 1.71 for predicting no change", "least_change_taken_as_resolved": "0.8 eV"}}, "failed": {"a barrier's change between two metals on one substrate": "an error of 0.44 eV, against a bar of 0.40 and 0.38 for predicting no change", "work of separation": "an error in a change of 1.04 J/m², against a bar of 0.45 and 0.54 for predicting no change"}}, "warnings": ["Nothing tests how far the two crystals would react in time, or whether this interface could be grown. Other faces, endings or oxygen contents can give very different values."], "caution": "Some of these results are doubtful; see the notes after them.", "substrate": {"formula": "RuAl2", "space_group": "Fddd", "lattice_lengths_A": [4.699, 7.963, 8.772], "face": "(001)", "cells_in_the_ending": 1, "outer_planes_before_relaxing": "RuAl₂, RuAl₂ at 2.2 Å", "on_the_relaxed_bare_face": "each element's outermost atom lies at a depth of 0.0 Å for Al and 0.1 Å for Ru", "hse06_gap_eV": 0.59, "r2scan_rvv10_gap_without_spin_orbit_coupling_eV": 0.18, "spin_orbit_coupling_included": true, "bare_ionisation_energy_eV": 4.39, "bare_electron_affinity_eV": 3.8}, "film": {"formula": "Mo", "space_group": "Im-3m", "lattice_lengths_A": [3.149, 3.149, 3.149], "face": "(110)", "cells_in_the_ending": 1, "outer_planes_before_relaxing": "Mo, Mo at 2.2 Å", "note": "The lattice lengths are the unstrained crystal's, and the bare levels the strained film's.", "bare_work_function_eV": 4.75}, "fit": "11 cells of Mo(110) on 4 of RuAl₂(001), with [1-15] along [3-10], in 74.8 Å² and 198 atoms; the film is strained by +0.8% and −3.8% in the plane and +0.9% along its normal", "values": {"electron_barrier_eV": 0.74, "hole_barrier_eV": -0.14, "work_of_separation_J_per_m2": 4.38, "shortest_distance_across_A": 2.5, "interface_dipole_eV": 0.21}, "standard_errors": {"electron_barrier_eV": 0.14, "hole_barrier_eV": 0.14, "interface_dipole_eV": 0.14}, "definitions": {"electron_barrier_eV": "The substrate's conduction edge less the Fermi level.", "hole_barrier_eV": "The Fermi level less the substrate's valence edge.", "work_of_separation_J_per_m2": "The energy to part the interface into two relaxed slabs, with the film still strained.", "shortest_distance_across_A": "The shortest distance between an atom of the substrate and one of the film.", "interface_dipole_eV": "How far joining raises the film's levels against the substrate's, from where a common vacuum level puts them.", "standard_errors": "Rough allowances for tied endings, a field in a slab, charge in r²SCAN's bands or a semimetal's gap on the k-mesh. They aren't statistical, and leave out the method's own error."}, "search": ["the learned potential PET-MAD, with D3's dispersion, relaxed 32 placings, and has a work of separation of 4.43 J/m² for this one", "RuAl₂ ends, before relaxing and in one cell of its face, in RuAl₂, RuAl₂ at 2.2 Å"], "other_endings": [], "bonding": "shortest distance across 2.50 Å (Mo–Ru, the film's atom first); contacts within 1.17 times their covalent radii and 0.7 Å of both atoms' shortest: Mo–Ru 13.4 per nm² at 2.50–3.23 Å, Mo–Al 26.7 per nm² at 2.58–3.17 Å", "structure": {"cell_A": [[-0.154, 8.094, 0.0], [-9.246, 0.0, 0.0], [0.0, 0.0, 50.4]], "symbols": "Ru Al Al Ru Al Al Ru Al Al Ru Al Al Ru Al Al Ru Al Al Ru Al Al Ru Al Al Ru Al Al Ru Al Al Ru Al Al Ru Al Al Ru Al Al Ru Al Al Ru Al Al Ru Al Al Ru Al Al Ru Al Al Ru Al Al Ru Al Al Ru Al Al Ru Al Al Ru Al Al Ru Al Al Ru Al Al Ru Al Al Ru Al Al Ru Al Al Ru Al Al Ru Al Al Ru Al Al Ru Al Al Ru Al Al Ru Al Al Ru Al Al Ru Al Al Ru Al Al Ru Al Al Ru Al Al Ru Al Al Ru Al Al Ru Al Al Ru Al Al Ru Al Al Mo Mo Mo Mo Mo Mo Mo Mo Mo Mo Mo Mo Mo Mo Mo Mo Mo Mo Mo Mo Mo Mo Mo Mo Mo Mo Mo Mo Mo Mo Mo Mo Mo Mo Mo Mo Mo Mo Mo Mo Mo Mo Mo Mo Mo Mo Mo Mo Mo Mo Mo Mo Mo Mo Mo Mo Mo Mo Mo Mo Mo Mo Mo Mo Mo Mo", "substrate_atoms": 132, "positions_from_the_learned_potential_A": [[-5.89, 6.07, 7.67], [-3.53, 4.7, 7.47], [-3.65, 7.43, 7.47], [-7.01, 4.04, 9.82], [-4.75, 5.37, 9.74], [-2.42, 6.77, 9.74], [-4.7, 4.04, 11.97], [-4.72, 6.76, 11.94], [-2.45, 5.38, 11.94], [-3.58, 6.07, 14.13], [-1.33, 7.4, 14.13], [-5.84, 4.74, 14.13], [-5.89, 6.07, 16.33], [-3.53, 4.74, 16.33], [-3.64, 7.4, 16.33], [-7.01, 4.05, 18.52], [-4.75, 5.38, 18.52], [-2.41, 6.76, 18.52], [-4.7, 4.05, 20.71], [-4.72, 6.76, 20.71], [-2.44, 5.38, 20.71], [-3.58, 6.07, 22.91], [-1.33, 7.4, 22.91], [-5.84, 4.74, 22.91], [-5.89, 6.07, 25.1], [-3.55, 4.75, 25.1], [-3.66, 7.41, 25.07], [-7.01, 4.04, 27.3], [-4.74, 5.44, 27.33], [-2.38, 6.81, 27.19], [-4.64, 4.08, 29.46], [-4.87, 6.95, 29.61], [-2.52, 5.52, 29.33], [-3.51, 2.02, 7.67], [-1.14, 0.65, 7.47], [-1.26, 3.39, 7.47], [-4.78, 8.09, 9.82], [-2.36, 1.32, 9.74], [-9.28, 2.72, 9.74], [-2.47, 8.09, 11.97], [-2.33, 2.71, 11.94], [-0.06, 1.33, 11.94], [-1.19, 2.02, 14.13], [-8.18, 3.36, 14.13], [-3.45, 0.69, 14.13], [-3.51, 2.02, 16.33], [-1.14, 0.69, 16.33], [-1.25, 3.36, 16.33], [-4.62, -0.0, 18.52], [-2.37, 1.33, 18.52], [-9.27, 2.72, 18.52], [-2.31, -0.0, 20.71], [-2.33, 2.72, 20.71], [-0.05, 1.33, 20.71], [-1.19, 2.02, 22.91], [-8.18, 3.36, 22.91], [-3.45, 0.69, 22.91], [-3.52, 2.03, 25.08], [-1.14, 0.69, 25.09], [-1.25, 3.35, 25.08], [-4.62, 0.02, 27.3], [-2.37, 1.39, 27.27], [-9.26, 2.67, 27.26], [-2.38, 8.09, 29.37], [-2.34, 2.87, 29.48], [-0.06, 1.22, 29.48], [-1.27, 6.07, 7.67], [-8.15, 4.7, 7.47], [-8.27, 7.43, 7.47], [-2.39, 4.04, 9.82], [-0.13, 5.37, 9.74], [-7.05, 6.77, 9.74], [-0.08, 4.04, 11.97], [-9.34, 6.76, 11.94], [-7.07, 5.38, 11.94], [-8.21, 6.07, 14.13], [-5.95, 7.4, 14.13], [-1.22, 4.74, 14.13], [-1.27, 6.07, 16.33], [-8.15, 4.74, 16.33], [-8.26, 7.4, 16.33], [-2.39, 4.05, 18.52], [-0.13, 5.38, 18.52], [-7.03, 6.76, 18.52], [-0.08, 4.05, 20.71], [-9.35, 6.76, 20.71], [-7.07, 5.38, 20.71], [-8.21, 6.07, 22.91], [-5.95, 7.4, 22.91], [-1.22, 4.74, 22.91], [-1.27, 6.07, 25.06], [-8.13, 4.73, 25.09], [-8.24, 7.39, 25.1], [-2.4, 4.06, 27.22], [-0.16, 5.35, 27.23], [-7.05, 6.73, 27.34], [-0.13, 4.01, 29.39], [-9.28, 6.62, 29.43], [-6.93, 5.24, 29.62], [-8.13, 2.02, 7.67], [-5.76, 0.65, 7.47], [-5.88, 3.39, 7.47], [-0.16, 8.09, 9.82], [-6.99, 1.32, 9.74], [-4.66, 2.72, 9.74], [-7.09, 8.09, 11.97], [-6.96, 2.71, 11.94], [-4.68, 1.33, 11.94], [-5.82, 2.02, 14.13], [-3.56, 3.36, 14.13], [-8.07, 0.69, 14.13], [-8.13, 2.02, 16.33], [-5.76, 0.69, 16.33], [-5.87, 3.36, 16.33], [0.0, 0.0, 18.52], [-6.99, 1.33, 18.52], [-4.65, 2.72, 18.52], [-7.09, 8.09, 20.71], [-6.96, 2.72, 20.71], [-4.68, 1.33, 20.71], [-5.82, 2.02, 22.91], [-3.56, 3.36, 22.91], [-8.07, 0.69, 22.91], [-8.12, 2.02, 25.08], [-5.76, 0.7, 25.1], [-5.87, 3.35, 25.1], [-9.37, 8.08, 27.23], [-6.98, 1.32, 27.29], [-4.65, 2.74, 27.29], [-7.0, 0.02, 29.46], [-6.99, 2.66, 29.52], [-4.55, 1.39, 29.53], [-2.59, 6.56, 42.93], [-3.04, 8.02, 40.77], [-2.59, 6.55, 38.53], [-3.03, 8.02, 36.28], [-2.58, 6.53, 34.01], [-3.12, 7.93, 31.74], [-4.23, 4.35, 42.93], [-4.68, 5.82, 40.77], [-4.23, 4.35, 38.53], [-4.67, 5.81, 36.3], [-4.21, 4.33, 34.06], [-4.67, 5.68, 31.86], [-9.3, 5.82, 42.93], [-0.5, 7.29, 40.77], [-9.31, 5.82, 38.53], [-0.51, 7.28, 36.28], [-9.3, 5.83, 34.03], [-0.52, 7.42, 31.82], [-1.7, 3.61, 42.93], [-2.14, 5.08, 40.77], [-1.7, 3.61, 38.53], [-2.14, 5.08, 36.28], [-1.68, 3.61, 33.99], [-2.11, 4.94, 31.77], [-3.34, 1.4, 42.93], [-3.78, 2.87, 40.77], [-3.34, 1.4, 38.53], [-3.77, 2.87, 36.29], [-3.32, 1.38, 34.06], [-3.82, 2.75, 31.83], [-6.77, 5.08, 42.93], [-7.21, 6.55, 40.77], [-6.77, 5.08, 38.53], [-7.22, 6.55, 36.31], [-6.77, 5.08, 34.08], [-7.21, 6.63, 31.84], [-8.41, 2.88, 42.93], [-8.85, 4.34, 40.77], [-8.41, 2.87, 38.53], [-8.86, 4.34, 36.28], [-8.42, 2.89, 34.06], [-8.78, 4.46, 31.76], [-0.8, 0.67, 42.93], [-1.25, 2.14, 40.77], [-0.8, 0.67, 38.53], [-1.25, 2.14, 36.29], [-0.82, 0.66, 34.0], [-1.24, 2.12, 31.76], [-5.87, 2.14, 42.93], [-6.32, 3.61, 40.77], [-5.87, 2.14, 38.53], [-6.32, 3.61, 36.3], [-5.87, 2.13, 34.09], [-6.3, 3.62, 31.9], [-7.66, 8.03, 42.93], [-7.96, 1.4, 40.77], [-7.67, 8.03, 38.53], [-7.97, 1.4, 36.29], [-7.67, 8.03, 34.06], [-7.92, 1.49, 31.83], [-5.13, 7.29, 42.93], [-5.42, 0.66, 40.77], [-5.13, 7.29, 38.53], [-5.42, 0.66, 36.3], [-5.12, 7.27, 34.07], [-5.44, 0.61, 31.89]], "relaxed_positions_A": [[-5.89, 6.07, 7.67], [-3.53, 4.7, 7.47], [-3.65, 7.43, 7.47], [-7.01, 4.04, 9.82], [-4.75, 5.37, 9.74], [-2.42, 6.77, 9.74], [-4.7, 4.04, 11.97], [-4.72, 6.76, 11.94], [-2.45, 5.38, 11.94], [-3.58, 6.07, 14.13], [-1.33, 7.4, 14.13], [-5.84, 4.74, 14.13], [-5.89, 6.07, 16.33], [-3.53, 4.74, 16.33], [-3.64, 7.4, 16.33], [-7.01, 4.05, 18.52], [-4.75, 5.38, 18.52], [-2.41, 6.76, 18.52], [-4.7, 4.05, 20.71], [-4.72, 6.76, 20.71], [-2.44, 5.38, 20.71], [-3.58, 6.07, 22.91], [-1.33, 7.4, 22.91], [-5.84, 4.74, 22.91], [-5.89, 6.07, 25.12], [-3.54, 4.75, 25.1], [-3.66, 7.41, 25.08], [-7.01, 4.04, 27.33], [-4.73, 5.43, 27.34], [-2.38, 6.81, 27.21], [-4.64, 4.07, 29.52], [-4.83, 6.91, 29.6], [-2.5, 5.49, 29.35], [-3.51, 2.02, 7.67], [-1.14, 0.65, 7.47], [-1.26, 3.39, 7.47], [-4.78, 8.09, 9.82], [-2.36, 1.32, 9.74], [-9.28, 2.72, 9.74], [-2.47, 8.09, 11.97], [-2.33, 2.71, 11.94], [-0.06, 1.33, 11.94], [-1.19, 2.02, 14.13], [-8.18, 3.36, 14.13], [-3.45, 0.69, 14.13], [-3.51, 2.02, 16.33], [-1.14, 0.69, 16.33], [-1.25, 3.36, 16.33], [-4.62, 0.0, 18.52], [-2.37, 1.33, 18.52], [-9.27, 2.72, 18.52], [-2.31, 0.0, 20.71], [-2.33, 2.72, 20.71], [-0.05, 1.33, 20.71], [-1.19, 2.02, 22.91], [-8.18, 3.36, 22.91], [-3.45, 0.69, 22.91], [-3.51, 2.03, 25.1], [-1.13, 0.69, 25.1], [-1.24, 3.35, 25.09], [-4.61, 0.01, 27.31], [-2.36, 1.37, 27.29], [-9.25, 2.67, 27.28], [-2.38, 8.08, 29.43], [-2.35, 2.84, 29.51], [-0.05, 1.23, 29.51], [-1.27, 6.07, 7.67], [-8.15, 4.7, 7.47], [-8.27, 7.43, 7.47], [-2.39, 4.04, 9.82], [-0.13, 5.37, 9.74], [-7.05, 6.77, 9.74], [-0.08, 4.04, 11.97], [-9.34, 6.76, 11.94], [-7.07, 5.38, 11.94], [-8.21, 6.07, 14.13], [-5.95, 7.4, 14.13], [-1.22, 4.74, 14.13], [-1.27, 6.07, 16.33], [-8.15, 4.74, 16.33], [-8.26, 7.4, 16.33], [-2.39, 4.05, 18.52], [-0.13, 5.38, 18.52], [-7.03, 6.76, 18.52], [-0.08, 4.05, 20.71], [-9.35, 6.76, 20.71], [-7.07, 5.38, 20.71], [-8.21, 6.07, 22.91], [-5.95, 7.4, 22.91], [-1.22, 4.74, 22.91], [-1.26, 6.07, 25.08], [-8.13, 4.73, 25.09], [-8.23, 7.39, 25.11], [-2.4, 4.05, 27.26], [-0.15, 5.34, 27.26], [-7.05, 6.72, 27.36], [-0.13, 4.0, 29.44], [-9.27, 6.63, 29.47], [-6.95, 5.25, 29.63], [-8.13, 2.02, 7.67], [-5.76, 0.65, 7.47], [-5.88, 3.39, 7.47], [-0.16, 8.09, 9.82], [-6.99, 1.32, 9.74], [-4.66, 2.72, 9.74], [-7.09, 8.09, 11.97], [-6.96, 2.71, 11.94], [-4.68, 1.33, 11.94], [-5.82, 2.02, 14.13], [-3.56, 3.36, 14.13], [-8.07, 0.69, 14.13], [-8.13, 2.02, 16.33], [-5.76, 0.69, 16.33], [-5.87, 3.36, 16.33], [0.0, 0.0, 18.52], [-6.99, 1.33, 18.52], [-4.65, 2.72, 18.52], [-7.09, 8.09, 20.71], [-6.96, 2.72, 20.71], [-4.68, 1.33, 20.71], [-5.82, 2.02, 22.91], [-3.56, 3.36, 22.91], [-8.07, 0.69, 22.91], [-8.11, 2.02, 25.1], [-5.76, 0.7, 25.1], [-5.87, 3.35, 25.1], [-9.37, 8.07, 27.27], [-6.98, 1.31, 27.29], [-4.65, 2.73, 27.3], [-6.97, 0.01, 29.5], [-6.97, 2.65, 29.53], [-4.56, 1.37, 29.54], [-2.6, 6.56, 43.01], [-3.05, 8.03, 40.85], [-2.6, 6.56, 38.6], [-3.05, 8.03, 36.35], [-2.6, 6.55, 34.1], [-3.14, 7.97, 31.81], [-4.24, 4.35, 43.01], [-4.69, 5.82, 40.85], [-4.24, 4.35, 38.6], [-4.69, 5.82, 36.37], [-4.24, 4.33, 34.11], [-4.67, 5.74, 31.93], [-9.31, 5.83, 43.01], [-0.51, 7.29, 40.85], [-9.32, 5.82, 38.6], [-0.52, 7.29, 36.35], [-9.32, 5.84, 34.1], [-0.56, 7.4, 31.89], [-1.71, 3.62, 43.01], [-2.15, 5.08, 40.85], [-1.71, 3.62, 38.6], [-2.16, 5.09, 36.35], [-1.7, 3.62, 34.07], [-2.11, 4.97, 31.85], [-3.35, 1.41, 43.01], [-3.79, 2.88, 40.85], [-3.35, 1.41, 38.6], [-3.79, 2.88, 36.35], [-3.34, 1.39, 34.12], [-3.83, 2.79, 31.87], [-6.78, 5.09, 43.01], [-7.22, 6.56, 40.85], [-6.78, 5.09, 38.6], [-7.23, 6.56, 36.36], [-6.77, 5.1, 34.14], [-7.25, 6.62, 31.9], [-8.42, 2.88, 43.01], [-8.86, 4.35, 40.85], [-8.42, 2.88, 38.6], [-8.87, 4.35, 36.35], [-8.44, 2.9, 34.12], [-8.78, 4.46, 31.86], [-0.81, 0.67, 43.01], [-1.26, 2.14, 40.85], [-0.81, 0.67, 38.6], [-1.26, 2.14, 36.36], [-0.83, 0.67, 34.07], [-1.27, 2.11, 31.8], [-5.88, 2.15, 43.01], [-6.33, 3.61, 40.85], [-5.88, 2.14, 38.6], [-6.33, 3.62, 36.36], [-5.88, 2.14, 34.13], [-6.31, 3.62, 31.94], [-7.67, 8.03, 43.01], [-7.97, 1.41, 40.85], [-7.68, 8.03, 38.6], [-7.97, 1.41, 36.35], [-7.68, 8.05, 34.12], [-7.94, 1.48, 31.86], [-5.14, 7.3, 43.01], [-5.43, 0.67, 40.85], [-5.14, 7.29, 38.6], [-5.44, 0.67, 36.36], [-5.14, 7.29, 34.13], [-5.46, 0.65, 31.93]], "largest_force_eV_per_A": 0.072}, "notes_on_the_results": {"known_limit": "Against measurements of liquid metals on crystals with a gap, this method's works of separation did worse than predicting no change. They are those of ideal, clean faces, and can be many times the measured ones, above all on diamond, SiC and nitrides. ", "warnings": ["The slab of RuAl₂ carries a field, by which its levels are put 0.17 eV lower at the interface than in its middle. The values are less sure for that.", "Alone, the slab of RuAl₂ has states deep in its gap, as a face that isn't fully reconstructed does. Its bare levels, the dipole and the work may therefore be far from a real surface's, and so may the line-up where the crystals hardly bond.", "A negative barrier's size isn't reliable, since the edges were corrected after the charge had settled, and the k-mesh misses the band's extremum. It means that there is little or no barrier, and that the other is about the gap."]}, "run_times": ["structure search with the learned potential PET-MAD and D3 (198 atoms): 162 s on 16 vCPUs (Intel Xeon).", "r²SCAN+rVV10 potentials and edges of a bulk crystal in our DFT code (6 atoms): 6 s on 16 vCPUs (AMD EPYC).", "HSE06 band edges of a bulk crystal in our DFT code (6 atoms): 12 s on 16 vCPUs (Intel Xeon).", "r²SCAN+rVV10 relaxation of a slab in our DFT code, 3 runs (66 to 198 atoms): 104 to 613 s each on 16 vCPUs (Intel Xeon).", "r²SCAN+rVV10 single point of a slab in our DFT code (198 atoms): 467 s on 60 vCPUs (Intel Xeon).", "r²SCAN+rVV10 single point of a slab in our DFT code, 2 runs (66 to 132 atoms): 68 to 158 s each on 16 vCPUs (AMD EPYC, Intel Xeon)."]}